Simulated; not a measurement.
{"formula": "TaNb3Se6", "space_group": "P6_322", "property": "orbital make-up of the electronic states", "method": {"name": "r²SCAN, with Löwdin's projections of the states", "program": "our DFT code", "known_error": "In our tests on 61 crystals, our DFT code and VASP agreed within 0.05 eV on a centre and 1 point on a share nine times in ten, but another choice of orbitals often changes a share by 10 to 60% of itself, and typically moves a centre by 0.1 eV, or by 0.3 for an early metal's d and 0.7 for a metal's p."}, "notes": ["Our DFT code projects the states on free atoms' orbitals, made orthogonal by Löwdin's method, and our own script averages over energy, so counts and shares are approximate.", "A shell's centre is the mean energy of the middle 80% of its filled states, over all its element's atoms, and its marks are the means around their 10% and 90% points. Its count includes its share of the bonds, so a formally empty shell has one too.", "Energies are from the valence-band top, and states are counted down to −17 eV. A shell may have gaps between its marks, so its centre is a mean and needn't be a level. Weight in a distant band can pull a mark far out, and the centre too.", "The shares of the highest filled and the lowest empty state are means over any states that are degenerate with them. Those within 0.3 eV can differ, since a flatter band nearby can outweigh that state.", "The rest of the states lies in shells that aren't named, such as most elements' outer s, or in no orbital, as between the atoms. Most metals' empty p shells aren't projected on, so their neighbours' counts and shares take in part of that weight.", "These states are calculated without spin–orbit coupling, which would split Se 4p and Ta 5d.", "The remaining notes are on the crystal's structure and ground state.", "The magnetic orders were compared without spin–orbit coupling, which is strong on Ta, and can change which is lowest.", "r²SCAN can choose the wrong magnetic order, or give one to a crystal that really has none."], "caution": "The crystal's structure or ground state is in some doubt; see the notes after the results.", "structure": {"cell": {"a": 6.065, "c": 13.114}, "sites": [["Ta", "2c", "1/3", "2/3", 0.25], ["Nb", "2a", 0, 0, 0], ["Nb", "4f", "1/3", "2/3", -0.0004], ["Se", "12i", 0.0031, 0.3329, 0.8732]], "relaxed_in": "r²SCAN", "starting_structure": "a guess, made by putting other elements into another crystal's structure, and relaxing or resizing it with learned potentials"}, "values": {"filled_shells": {"Ta 5d": {"electrons_per_atom": 4.0, "centre_eV": -3.02, "lower_mark_eV": null, "upper_mark_eV": -0.4}, "Nb 4d": {"electrons_per_atom": 4.3, "centre_eV": -3.14, "lower_mark_eV": null, "upper_mark_eV": -0.8}, "Se 4p": {"electrons_per_atom": 4.3, "centre_eV": -4.34, "lower_mark_eV": -6.3, "upper_mark_eV": -2.5}}, "shares_within_0.3_eV_of_the_valence_band_top_percent": {"Ta 5d": 45, "Nb 4d": 37, "Se 4p": 14, "the rest": 3}, "shares_within_0.3_eV_of_the_conduction_band_bottom_percent": {"Nb 4d": 38, "Ta 5d": 29, "Se 4p": 18, "the rest": 15}, "shares_of_the_highest_filled_state_percent": {"Nb 4d": 71, "Se 4p": 22, "the rest": 7}, "shares_of_the_lowest_empty_state_percent": {"Nb 4d": 38, "Ta 5d": 29, "Se 4p": 18, "the rest": 15}}, "ground_state": {"method": "r²SCAN", "program": "our DFT code", "energy_above_hull_meV_per_atom": 42, "magnetic_order": "antiferromagnetic"}, "notes_on_the_results": {"notes": ["Part of Ta 5d lies far down, among the s bands, which pull its lower mark down to −8.6 eV, so that isn't given as a value.", "Part of Nb 4d lies far down, among the s bands, which pull its lower mark down to −8.4 eV, so that isn't given as a value.", "The remaining notes are on the crystal's structure and ground state.", "Calculated moments can open a gap as narrow as this crystal's in one that is really a metal, as r²SCAN's do in TaSe₂, though a real gap may also be wider."]}, "run_times": {"this_property": ["Our DFT code, r²SCAN single point with density of states (20 atoms, 108 k-points, 605-point k-mesh for the density of states, spin-polarised): 5.7 min on 16 vCPUs (Intel Xeon)."]}}